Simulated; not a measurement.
{"material": "P4₁2₁2 Ti₅Si₄(100) on P6₃/mmc InGaO₃(10-10)", "family": "metals on semiconductors and insulators", "design": {"substrate": "InGaO3", "film": "Ti5Si4", "fit": 1}, "method": "One abrupt interface between two stoichiometric slabs in vacuum, at 0 K, with the film strained to the substrate. Indices are on the axes of each space group's standard setting. Each crystal was relaxed beforehand in r²SCAN+rVV10 in VASP. The learned potential PET-MAD ranked its faces and endings, and with D3 chose the arrangement, and but for magnetic metals and some other magnets set the film's thinning and inner displacements and each slab's far face, which DFT holds as they are. r²SCAN+rVV10 in our DFT code (PAW, 480 eV, dipole correction) relaxed up to 6 Å on each side of the interface, and the same atoms of each slab alone, for up to three pairs of endings. The values are those of the pair with the highest work of separation less the cost of its two cuts, which is the potential's less what the bare slabs gain in DFT. Band edges are those of the unstrained bulk crystals in HSE06, plus any spin–orbit shift from r²SCAN in VASP, lined up by the atoms' potentials in each slab's middle, and followed to the interface along any field there.", "check_against_measurements": {"summary": "The barriers were compared with published measurements on 249 pairs, whatever face was measured and with a pair's two barriers related by its measured gap, and were 0.45 eV off for electrons and 0.53 for holes (root mean square), with the largest misses on wide gaps. Their differences between two substrates under one metal beat predicting none, though for electrons only narrowly without the gaps of over 5 eV, but those between two metals on one substrate didn't: they were 0.44 eV off against 0.38, though 70% of those measured at 0.2 eV or more had the right sign. The works were compared with those of 62 pairs, mostly from liquid drops on ceramics or glass and then raised by 28% (the median by which the solid metals' calculated surface energies exceed their liquids' measured surface tensions), and were 0.76 J/m² too high on average, most of all on nitrides, SiC and diamond, and their differences were worse than predicting none (1.04 against 0.54 J/m²). The dipole is unchecked. Where two metals' barriers were calculated to differ by 0.65 eV or more, the measured difference was typically a third of that, so a ranking of metals is the calculation's, and may not hold in real contacts. The 25 electron barriers that were calculated at 0.6 eV or less, with 1.5 eV or more for holes, were 0.5 eV too low on average. About a fifth of the library was added after this comparison: most of its magnets, ordered alloys and semimetals, every crystal of over 24 atoms, and those with Pr, Nd or a noble gas. Eleven electron barriers with those metals, seven of them Cr's, were then 0.77 eV off, or 0.43 without Cr on BN, which was 2.2 eV too low. Three more were stopped unfinished.", "properties": {"electron barrier": {"bar": "missed, with an error in a change of substrate of 0.63 eV, against a bar of 0.40 and 1.31 for predicting no change", "least_change_taken_as_resolved": "0.65 eV"}, "hole barrier": {"bar": "missed, with an error in a change of substrate of 0.80 eV, against a bar of 0.40 and 1.71 for predicting no change", "least_change_taken_as_resolved": "0.8 eV"}}, "failed": {"a barrier's change between two metals on one substrate": "an error of 0.44 eV, against a bar of 0.40 and 0.38 for predicting no change", "work of separation": "an error in a change of 1.04 J/m², against a bar of 0.45 and 0.54 for predicting no change"}}, "known_limit": "Against measurements of liquid metals on crystals with a gap, this method's works of separation did worse than predicting no change. They are those of ideal, clean faces, and can be many times the measured ones, above all on diamond, SiC and nitrides.", "warnings": ["Only those faces of Ti₅Si₄ that have small cells were tried, so it may have one of lower energy.", "Nothing tests how far the two crystals would react in time, or whether this interface could be grown. Other faces, endings or oxygen contents can give very different values."], "caution": "Some of these results are doubtful; see the notes after them.", "substrate": {"formula": "InGaO3", "space_group": "P6_3/mmc", "lattice_lengths_A": [3.322, 3.322, 12.027], "face": "(10-10)", "cells_in_the_ending": 1, "outer_planes_before_relaxing": "GaO₂, In₂O₂ at 1.0 Å, GaO₂ at 1.9 Å, GaO₂ at 2.9 Å", "on_the_relaxed_bare_face": "each element's outermost atom lies at a depth of 0.0 Å for O, 0.3 Å for Ga and 1.0 Å for In", "hse06_gap_eV": 3.3, "r2scan_rvv10_gap_without_spin_orbit_coupling_eV": 2.19, "spin_orbit_coupling_included": true, "bare_ionisation_energy_eV": 7.41, "bare_electron_affinity_eV": 4.11}, "film": {"formula": "Ti5Si4", "space_group": "P4_12_12", "lattice_lengths_A": [6.679, 6.679, 12.144], "face": "(100)", "cells_in_the_ending": 1, "outer_planes_before_relaxing": "Ti₂Si, Ti₂Si at 0.4 Å, Ti₃Si at 1.3 Å, Si₂ at 1.7 Å", "on_the_relaxed_bare_face": "each element's outermost atom lies at a depth of 0.0 Å for Si and 0.4 Å for Ti", "note": "The lattice lengths are the unstrained crystal's, and the bare levels the strained film's.", "bare_work_function_eV": 3.88}, "fit": "1 cell of Ti₅Si₄(100) on 2 of InGaO₃(10-10), with [010] along [1-210], in 79.9 Å² and 212 atoms; the film is strained by −0.5% and −1.0% in the plane and +0.5% along its normal", "values": {"electron_barrier_eV": 0.17, "hole_barrier_eV": 3.13, "work_of_separation_J_per_m2": 2.59, "shortest_distance_across_A": 1.88, "interface_dipole_eV": -0.4}, "standard_errors": {"electron_barrier_eV": 0.2, "hole_barrier_eV": 0.2, "interface_dipole_eV": 0.2}, "definitions": {"electron_barrier_eV": "The substrate's conduction edge less the Fermi level.", "hole_barrier_eV": "The Fermi level less the substrate's valence edge.", "work_of_separation_J_per_m2": "The energy to part the interface into two relaxed slabs, with the film still strained.", "shortest_distance_across_A": "The shortest distance between an atom of the substrate and one of the film.", "interface_dipole_eV": "How far joining raises the film's levels against the substrate's, from where a common vacuum level puts them.", "standard_errors": "Rough allowances for tied endings, a field in a slab, charge in r²SCAN's bands or a semimetal's gap on the k-mesh. They aren't statistical, and leave out the method's own error."}, "search": ["the learned potential PET-MAD, with D3's dispersion, relaxed 30 placings of 3 pairs of endings, and has a work of separation of 2.69 J/m² for this one", "InGaO₃ ends, before relaxing and in one cell of its face, in GaO₂, In₂O₂ at 1.0 Å, GaO₂ at 1.9 Å, GaO₂ at 2.9 Å", "Ti₅Si₄ ends, before relaxing and in one cell of its face, in Ti₂Si, Ti₂Si at 0.4 Å, Ti₃Si at 1.3 Å, Si₂ at 1.7 Å", "Ti₅Si₄ is chiral, and the search may have laid it in either hand"], "other_endings": ["in the same DFT with Ti₅Si₄ ending in Si, Ti₂ at 0.3 Å, Ti₃Si at 1.3 Å, Si₂ at 1.7 Å (the cut goes through a plane of Ti₄Si, and leaves it partly filled, with Ti₂), which ranks 0.35 J/m² behind: electron barrier −0.15 eV, hole barrier 3.45 eV, dipole +0.31 eV and work of separation 2.09 J/m², with a bare work function of 4.27 eV for Ti₅Si₄ and Ti–O nearest across (its joined cell's furthest atom, of O, moved 1.78 Å; less sure, for charge in r²SCAN's own bands, a negative barrier, a rearranged joined cell and the start of a reaction or of mixing)", "in the same DFT with Ti₅Si₄ ending in Ti₃Si, Si₂ at 0.4 Å, TiSi₂ at 1.1 Å, Ti₂Si at 1.4 Å, which ranks 0.58 J/m² behind: electron barrier 0.24 eV, hole barrier 3.06 eV, dipole −0.57 eV and work of separation 2.01 J/m², with a bare work function of 3.79 eV for Ti₅Si₄ and Si–O nearest across (its joined cell's furthest atom, of O, moved 0.69 Å; less sure, for charge in r²SCAN's own bands)"], "bonding": "shortest distance across 1.88 Å (Ti–O, the film's atom first); contacts within 1.17 times their covalent radii and 0.7 Å of both atoms' shortest: Ti–O 10.0 per nm² at 1.88–2.25 Å, Si–O 1.3 per nm² at 1.89 Å, Si–Ga 2.5 per nm² at 2.42–2.52 Å, Ti–In 1.3 per nm² at 3.16 Å", "structure": {"cell_A": [[6.643, 0.0, 0.0], [0.0, 12.027, 0.0], [0.0, 0.0, 48.0]], "symbols": "Ga O O In In O O Ga O O Ga O O In In O O Ga O O Ga O O In In O O Ga O O Ga O O In In O O Ga O O Ga O O In In O O Ga O O Ga O O In In O O Ga O O Ga O O In In O O Ga O O Ga O O In In O O Ga O O Ga O O In In O O Ga O O Ga O O In In O O Ga O O Ga O O In In O O Ga O O Ga O O In In O O Ga O O Ga O O In In O O Ga O O Ga O O In In O O Ga O O Si Ti Ti Ti Si Si Si Si Ti Ti Ti Si Si Ti Ti Ti Ti Si Si Ti Ti Ti Si Si Si Si Ti Ti Ti Si Si Ti Ti Ti Ti Si Si Ti Ti Ti Si Si Si Si Ti Ti Ti Si Si Ti Ti Ti Ti Si Si Ti Ti Ti Si Si Si Si Ti Ti Ti Si Si Ti Ti Ti Ti Si", "substrate_atoms": 140, "positions_from_the_learned_potential_A": [[1.66, 3.0, 7.77], [1.66, 1.18, 7.43], [1.67, 4.82, 7.42], [0.0, 0.19, 8.47], [0.0, 5.81, 8.46], [6.64, 9.02, 8.56], [0.0, 3.01, 8.66], [1.66, 9.02, 9.31], [1.66, 11.14, 9.3], [1.66, 6.9, 9.29], [0.0, 3.01, 10.55], [0.0, 1.07, 10.47], [0.0, 4.95, 10.47], [1.66, 11.98, 11.34], [1.66, 6.06, 11.34], [1.66, 9.02, 11.28], [1.66, 3.01, 11.4], [6.64, 9.02, 12.26], [0.0, 10.97, 12.3], [0.0, 7.07, 12.3], [1.66, 3.01, 13.27], [1.66, 1.05, 13.27], [1.66, 4.96, 13.27], [0.0, 0.0, 14.22], [0.0, 6.01, 14.22], [0.0, 9.02, 14.22], [0.0, 3.01, 14.22], [1.66, 9.02, 15.18], [1.66, 10.98, 15.18], [1.66, 7.07, 15.18], [0.0, 3.01, 16.14], [0.0, 1.05, 16.14], [0.0, 4.96, 16.14], [1.66, 0.0, 17.1], [1.66, 6.01, 17.1], [1.66, 9.02, 17.1], [1.66, 3.01, 17.1], [3.32, 9.02, 18.06], [3.32, 10.98, 18.06], [3.32, 7.07, 18.06], [1.66, 3.01, 19.02], [1.66, 1.05, 19.02], [1.66, 4.96, 19.02], [0.0, 0.0, 19.98], [0.0, 6.01, 19.98], [0.0, 9.02, 19.98], [0.0, 3.01, 19.98], [1.66, 9.02, 20.94], [1.66, 10.98, 20.94], [1.66, 7.07, 20.94], [0.01, 2.98, 21.87], [0.02, 1.02, 21.94], [0.0, 4.99, 21.92], [1.7, 11.96, 22.87], [1.66, 6.04, 22.82], [1.59, 8.99, 22.87], [1.66, 3.07, 22.83], [3.26, 9.04, 23.79], [3.34, 10.93, 23.83], [3.32, 7.05, 23.81], [1.72, 3.07, 24.72], [1.68, 1.11, 24.71], [1.7, 5.0, 24.78], [0.03, 0.07, 25.68], [6.62, 5.77, 25.63], [6.3, 9.15, 25.8], [0.11, 2.96, 25.85], [1.4, 8.98, 26.67], [1.69, 10.88, 26.39], [1.09, 7.03, 26.86], [4.98, 3.0, 7.77], [4.99, 1.18, 7.43], [4.99, 4.82, 7.42], [3.32, 0.19, 8.47], [3.32, 5.81, 8.46], [3.32, 9.02, 8.56], [3.32, 3.01, 8.66], [4.98, 9.02, 9.31], [4.99, 11.14, 9.3], [4.98, 6.9, 9.29], [3.32, 3.01, 10.55], [3.32, 1.07, 10.47], [3.32, 4.95, 10.47], [4.98, 11.98, 11.34], [4.98, 6.06, 11.34], [4.98, 9.02, 11.28], [4.98, 3.01, 11.4], [3.32, 9.02, 12.26], [3.32, 10.97, 12.3], [3.32, 7.07, 12.3], [4.98, 3.01, 13.27], [4.98, 1.05, 13.27], [4.98, 4.96, 13.27], [3.32, 0.0, 14.22], [3.32, 6.01, 14.22], [3.32, 9.02, 14.22], [3.32, 3.01, 14.22], [4.98, 9.02, 15.18], [4.98, 10.98, 15.18], [4.98, 7.07, 15.18], [3.32, 3.01, 16.14], [3.32, 1.05, 16.14], [3.32, 4.96, 16.14], [4.98, 0.0, 17.1], [4.98, 6.01, 17.1], [4.98, 9.02, 17.1], [4.98, 3.01, 17.1], [6.64, 9.02, 18.06], [6.64, 10.98, 18.06], [6.64, 7.07, 18.06], [4.98, 3.01, 19.02], [4.98, 1.05, 19.02], [4.98, 4.96, 19.02], [3.32, 0.0, 19.98], [3.32, 6.01, 19.98], [3.32, 9.02, 19.98], [3.32, 3.01, 19.98], [4.98, 9.02, 20.94], [4.98, 10.98, 20.94], [4.98, 7.07, 20.94], [3.33, 3.0, 21.87], [3.32, 1.05, 21.91], [3.33, 4.97, 21.9], [4.95, 11.98, 22.85], [4.98, 6.05, 22.81], [4.95, 8.98, 22.85], [5.0, 3.0, 22.83], [6.56, 9.03, 23.82], [6.63, 10.98, 23.87], [6.63, 7.08, 23.91], [5.03, 3.02, 24.73], [4.99, 1.07, 24.74], [5.03, 4.92, 24.7], [3.32, 0.91, 26.06], [3.31, 6.1, 25.76], [3.12, 8.74, 25.74], [3.37, 3.06, 25.68], [4.67, 9.13, 26.74], [4.22, 10.82, 27.58], [6.16, 4.83, 27.73], [4.22, 2.97, 40.58], [3.19, 8.49, 40.58], [6.14, 9.65, 40.15], [1.85, 3.86, 40.38], [5.89, 4.58, 40.28], [3.72, 10.89, 40.1], [0.84, 11.99, 39.61], [2.87, 6.12, 39.67], [5.25, 6.97, 39.43], [3.05, 1.34, 39.07], [6.34, 2.26, 39.31], [1.16, 7.9, 39.24], [4.29, 9.15, 38.47], [0.71, 5.45, 38.37], [4.02, 4.3, 38.17], [1.97, 10.28, 38.08], [5.38, 11.46, 38.22], [1.64, 3.14, 37.94], [5.0, 1.83, 37.29], [6.33, 8.36, 37.26], [3.05, 7.26, 37.19], [0.85, 0.88, 37.06], [3.36, 0.12, 36.84], [5.44, 5.97, 36.87], [2.07, 4.84, 36.3], [6.63, 10.66, 36.21], [4.16, 9.9, 36.0], [6.37, 3.51, 35.92], [2.99, 2.45, 35.89], [1.65, 8.95, 35.81], [5.02, 7.66, 35.2], [2.04, 11.36, 34.92], [5.32, 0.49, 34.91], [0.73, 6.5, 34.88], [4.01, 5.35, 34.87], [1.02, 1.65, 34.59], [4.4, 2.96, 33.94], [3.05, 8.44, 33.89], [6.33, 9.51, 33.85], [1.89, 3.89, 33.74], [6.05, 4.66, 33.55], [3.97, 10.83, 33.51], [0.63, 11.99, 32.92], [2.72, 6.13, 32.93], [5.2, 6.91, 32.74], [2.99, 1.26, 32.61], [6.36, 2.35, 32.48], [1.07, 7.82, 32.51], [4.37, 9.16, 31.86], [0.74, 5.39, 31.57], [4.05, 4.26, 31.64], [1.99, 10.3, 31.54], [5.34, 11.5, 31.49], [1.76, 3.08, 31.18], [4.87, 1.9, 30.51], [6.33, 8.35, 30.56], [3.02, 7.27, 30.6], [0.79, 0.92, 30.34], [3.24, 0.17, 30.24], [5.32, 5.98, 30.37], [2.28, 4.82, 29.6], [0.09, 10.64, 29.56], [4.18, 9.88, 29.38], [6.51, 3.59, 29.39], [2.78, 2.33, 28.79], [1.77, 8.95, 29.15], [4.8, 7.58, 28.62], [2.13, 11.42, 28.11], [5.19, 0.4, 28.41], [0.57, 6.4, 28.59], [4.36, 5.19, 28.19], [0.41, 2.08, 27.42]], "relaxed_positions_A": [[1.66, 3.0, 7.77], [1.66, 1.18, 7.43], [1.67, 4.82, 7.42], [0.0, 0.19, 8.47], [0.0, 5.81, 8.46], [6.64, 9.02, 8.56], [0.0, 3.01, 8.66], [1.66, 9.02, 9.31], [1.66, 11.14, 9.3], [1.66, 6.9, 9.29], [0.0, 3.01, 10.55], [0.0, 1.07, 10.47], [0.0, 4.95, 10.47], [1.66, 11.98, 11.34], [1.66, 6.06, 11.34], [1.66, 9.02, 11.28], [1.66, 3.01, 11.4], [6.64, 9.02, 12.26], [0.0, 10.97, 12.3], [0.0, 7.07, 12.3], [1.66, 3.01, 13.27], [1.66, 1.05, 13.27], [1.66, 4.96, 13.27], [0.0, 0.0, 14.22], [0.0, 6.01, 14.22], [0.0, 9.02, 14.22], [0.0, 3.01, 14.22], [1.66, 9.02, 15.18], [1.66, 10.98, 15.18], [1.66, 7.07, 15.18], [0.0, 3.01, 16.14], [0.0, 1.05, 16.14], [0.0, 4.96, 16.14], [1.66, 0.0, 17.1], [1.66, 6.01, 17.1], [1.66, 9.02, 17.1], [1.66, 3.01, 17.1], [3.32, 9.02, 18.06], [3.32, 10.98, 18.06], [3.32, 7.07, 18.06], [1.66, 3.01, 19.02], [1.66, 1.05, 19.02], [1.66, 4.96, 19.02], [0.0, 0.0, 19.98], [0.0, 6.01, 19.98], [0.0, 9.02, 19.98], [0.0, 3.01, 19.98], [1.66, 9.02, 20.94], [1.66, 10.98, 20.94], [1.66, 7.07, 20.94], [0.01, 2.98, 21.88], [0.01, 1.02, 21.92], [-0.0, 4.98, 21.9], [1.7, 11.96, 22.88], [1.65, 6.03, 22.83], [1.58, 8.98, 22.86], [1.66, 3.07, 22.82], [3.26, 9.03, 23.79], [3.34, 10.91, 23.79], [3.31, 7.04, 23.81], [1.7, 3.06, 24.72], [1.67, 1.1, 24.7], [1.67, 4.99, 24.77], [0.02, 0.04, 25.69], [6.6, 5.76, 25.66], [6.29, 9.18, 25.8], [0.1, 2.94, 25.84], [1.43, 9.0, 26.68], [1.69, 10.89, 26.4], [1.13, 7.04, 26.82], [4.98, 3.0, 7.77], [4.99, 1.18, 7.43], [4.99, 4.82, 7.42], [3.32, 0.19, 8.47], [3.32, 5.81, 8.46], [3.32, 9.02, 8.56], [3.32, 3.01, 8.66], [4.98, 9.02, 9.31], [4.99, 11.14, 9.3], [4.98, 6.9, 9.29], [3.32, 3.01, 10.55], [3.32, 1.07, 10.47], [3.32, 4.95, 10.47], [4.98, 11.98, 11.34], [4.98, 6.06, 11.34], [4.98, 9.02, 11.28], [4.98, 3.01, 11.4], [3.32, 9.02, 12.26], [3.32, 10.97, 12.3], [3.32, 7.07, 12.3], [4.98, 3.01, 13.27], [4.98, 1.05, 13.27], [4.98, 4.96, 13.27], [3.32, 0.0, 14.22], [3.32, 6.01, 14.22], [3.32, 9.02, 14.22], [3.32, 3.01, 14.22], [4.98, 9.02, 15.18], [4.98, 10.98, 15.18], [4.98, 7.07, 15.18], [3.32, 3.01, 16.14], [3.32, 1.05, 16.14], [3.32, 4.96, 16.14], [4.98, 0.0, 17.1], [4.98, 6.01, 17.1], [4.98, 9.02, 17.1], [4.98, 3.01, 17.1], [6.64, 9.02, 18.06], [6.64, 10.98, 18.06], [6.64, 7.07, 18.06], [4.98, 3.01, 19.02], [4.98, 1.05, 19.02], [4.98, 4.96, 19.02], [3.32, 0.0, 19.98], [3.32, 6.01, 19.98], [3.32, 9.02, 19.98], [3.32, 3.01, 19.98], [4.98, 9.02, 20.94], [4.98, 10.98, 20.94], [4.98, 7.07, 20.94], [3.33, 3.0, 21.89], [3.31, 1.05, 21.89], [3.33, 4.97, 21.89], [4.94, 11.99, 22.86], [4.98, 6.05, 22.83], [4.95, 8.96, 22.84], [5.0, 2.99, 22.82], [6.55, 9.03, 23.83], [6.62, 10.97, 23.84], [6.62, 7.08, 23.92], [5.04, 3.0, 24.74], [4.97, 1.05, 24.74], [5.04, 4.91, 24.68], [3.29, 0.91, 26.07], [3.28, 6.1, 25.78], [3.14, 8.75, 25.72], [3.36, 3.04, 25.62], [4.67, 9.11, 26.76], [4.25, 10.84, 27.57], [6.21, 4.85, 27.75], [4.24, 3.01, 40.61], [3.21, 8.53, 40.62], [6.16, 9.69, 40.18], [1.88, 3.9, 40.42], [5.91, 4.62, 40.31], [3.74, 10.93, 40.14], [0.86, 12.03, 39.65], [2.89, 6.16, 39.71], [5.27, 7.01, 39.47], [3.07, 1.37, 39.11], [6.36, 2.3, 39.35], [1.18, 7.94, 39.27], [4.32, 9.19, 38.5], [0.73, 5.48, 38.41], [4.04, 4.33, 38.2], [1.99, 10.32, 38.12], [5.4, 11.5, 38.26], [1.66, 3.18, 37.98], [5.02, 1.87, 37.33], [6.36, 8.4, 37.3], [3.08, 7.3, 37.23], [0.88, 0.92, 37.1], [3.38, 0.16, 36.87], [5.47, 6.01, 36.91], [2.09, 4.88, 36.33], [6.65, 10.7, 36.24], [4.18, 9.94, 36.03], [6.39, 3.55, 35.96], [3.01, 2.49, 35.92], [1.67, 8.99, 35.85], [5.05, 7.7, 35.23], [2.06, 11.4, 34.96], [5.34, 0.53, 34.95], [0.76, 6.54, 34.91], [4.03, 5.39, 34.9], [1.05, 1.69, 34.63], [4.42, 3.0, 33.98], [3.07, 8.48, 33.93], [6.36, 9.55, 33.89], [1.91, 3.93, 33.78], [6.07, 4.69, 33.59], [4.0, 10.87, 33.54], [0.65, 12.02, 32.95], [2.74, 6.17, 32.96], [5.23, 6.95, 32.76], [3.02, 1.29, 32.63], [6.39, 2.39, 32.51], [1.09, 7.86, 32.52], [4.38, 9.2, 31.89], [0.77, 5.41, 31.6], [4.07, 4.3, 31.68], [2.0, 10.32, 31.54], [5.35, 11.54, 31.51], [1.79, 3.11, 31.23], [4.9, 1.96, 30.53], [6.33, 8.39, 30.56], [3.06, 7.3, 30.64], [0.81, 0.94, 30.36], [3.26, 0.2, 30.27], [5.35, 6.01, 30.4], [2.31, 4.86, 29.64], [0.11, 10.68, 29.59], [4.18, 9.92, 29.36], [6.6, 3.63, 29.39], [2.78, 2.35, 28.83], [1.77, 8.96, 29.17], [4.81, 7.58, 28.64], [2.16, 11.44, 28.14], [5.17, 0.41, 28.44], [0.58, 6.44, 28.59], [4.41, 5.2, 28.21], [0.42, 2.03, 27.46]], "largest_force_eV_per_A": 0.017}, "notes_on_the_results": {"warnings": ["The Fermi level has reached r²SCAN's own conduction band, whose carriers hold it back, so the barriers are less sure. The edges are read just behind the relaxed atoms.", "The joined cell has rearranged, moving an atom of O in InGaO₃ by 2.7 Å, and another search could end elsewhere.", "The crystals have begun to react or mix, and the values include that. These atoms have lost at least half of their shortest bonds to their own crystal, and are bonded to the other: 2 O of InGaO₃ (from In to Ti)."]}, "run_times": ["structure search with the learned potential PET-MAD and D3 (212 atoms): 690 s on 16 vCPUs (AMD EPYC).", "r²SCAN+rVV10 potentials and edges of a bulk crystal in our DFT code (10 atoms): 6 s on 16 vCPUs (AMD EPYC).", "HSE06 band edges of a bulk crystal in our DFT code (10 atoms): 8 s on 16 vCPUs (AMD EPYC).", "r²SCAN+rVV10 relaxation of a slab in our DFT code, 7 runs (72 to 212 atoms): 152 to 2,030 s each on 16 vCPUs (Intel Xeon).", "r²SCAN+rVV10 single point of a slab in our DFT code, 3 runs (212 atoms): 393 to 586 s each on 60 vCPUs (Intel Xeon).", "r²SCAN+rVV10 single point of a slab in our DFT code, 4 runs (72 to 140 atoms): 111 to 262 s each on 16 vCPUs (Intel Xeon)."]}